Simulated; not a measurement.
{"reaction": "W(CO)5 + HBr → WHBr(CO)5", "what": "Oxidative addition in the gas: the metal inserts into the Br–H bond of HBr.", "about": "One reaction of two uncharged molecules in the gas. The first is a precursor for atomic layer or chemical vapour deposition, a fragment of one or the product of its earlier exchanges, and the other a co-reactant, etchant, by-product or radical that it may meet. Such reactions run where doses overlap, and are only analogues of those on a surface. The reaction was listed by rule, so the same pair may react faster in another way, and its molecules may never have been made. Each is taken as a monomer, though some, such as BH3 and many of Al's, dimerise. Formulas show which atoms are joined, and no multiple bonds.", "method": {"program": "PySCF 2.15.1, in Gaussian basis sets with density fitting. Elements beyond Kr have scalar-relativistic core potentials, and lighter ones no relativity.", "search": "The learned potential OrbMol-v2 searched each molecule's shapes, conformers and spins. It sought the path from random guesses with the bonds half made, and by drawing the free molecules together, and followed each saddle down on both sides. Isomers of one complex are taken to interconvert freely.", "structures": "The lowest few forms of each molecule and the lowest path's saddles were relaxed in ωB97X-D3(BJ), in def2-TZVP with def2-SVP on C and H. So were that path's intermediates, and the reactants' complex and the deepest one where the potential binds them by over 34 kJ/mol, in one whole spin. That functional also gave the harmonic vibrations (by finite differences), the dipoles, the Mayer bond orders and the Hirshfeld charges, whose free atoms are spherical, spin-restricted Hartree–Fock ones.", "energies": "Single points on those structures in def2-TZVPD, with no counterpoise correction. ωB97M-V is the main method, and each molecule has the spin that is lowest in it. Open shells are unrestricted, and so is a singlet saddle, pair's complex or molecule with a partly filled d shell, where ωB97X-D3(BJ) finds that lower. Those states were tested for stability only in that functional, from which the others start. The d⁰ molecules of Cr, Ru and Os were tested too, unless a doubt says otherwise, but are taken as open shells only where all four functionals prefer that by 8 kJ/mol or more, since exact exchange favours it. Other singlet molecules are restricted and untested. r²SCAN has no exact exchange, and usually puts barriers too low. Spin–orbit coupling is left out, but for the levels of free O, OH and halogen atoms, which are from separate first-order PBE0 runs in our DFT code.", "CCSD(T)": "On restricted Hartree–Fock orbitals with a frozen core, in def2-TZVPP, plus MP2's change on going to def2-QZVPP. It isn't extrapolated to a complete basis. Transition metals' outer s and p shells, and the d shells of Ga to Br and In to I, are correlated in these valence bases with no counterpoise correction, which overbinds their saddles and complexes (by up to 26 kJ/mol, or 39%, in a few tests in MP2).", "thermal_terms": "Ideal gases at 1 bar, of rigid rotors with unscaled harmonic vibrations, each in one conformer. The entropy of modes under about 100 cm⁻¹ is damped by Grimme's formula. All the methods share these terms.", "rates": "Transition-state theory from the free reactants over each saddle, with Eckart's tunnelling. That is in series with their meeting, as hard spheres 5 Å across, and with the products' parting, by detailed balance with such a meeting (or for a single product, with its falling apart at kT/h). They're forward rates, in the limit of high pressure, with any complex in a steady state. An error of 10 kJ/mol changes one eightfold at 300 °C. The shared entropies' error can be tenfold too, and isn't in the spread."}, "known_errors": ["Against measurements on small molecules, ωB97M-V missed three of our five marks. Its reaction enthalpies are off by 7 kJ/mol on average (8%) in 27 cases with no transition metal, which passed, and by 20 (24%) in 14 with one, which missed. Its 16 rates of abstraction are off threefold on average, which passed. Its 12 other rates are off twentyfold, and their changes between like cases by 106%, which missed. The worst are its only two of transition metals: Ti(NMe2)4 with NH3 is ten million times too slow, for no known reason, and Fe(CO)4 with H2, which changes spin, 20,000 times too fast. Its 20 activation energies are off by 7 kJ/mol (42%), which missed. In that order CCSD(T), which lacks that Ti case, is off by 6%, 16%, elevenfold, eightfold and 21%. Four more cases have no calculated rate. Nearly all the rates are of silanes and germanes, and none is of Mo, W, Ru, Rh or Ir, nor of an exchange between centres, a silylation, an addition to an oxo or a transfer of O.", "In 47 random cases with a rate, most of them small, a separate search from other random starts gave one over ten times higher in 1 (2%), by 300,000 times, and over ten times lower in 2.", "DFT refines only the potential's lowest saddle for a stage, unless that fails. "], "molecules": {"W(CO)5": {"spin": "singlet", "charges_e": ["W +0.13"], "dipole_D": 3.02, "symmetry_number": 4}, "HBr": {"spin": "singlet", "reacting_bonds": ["Br–H 1.42 Å, order 0.99"], "charges_e": ["Br -0.10"], "dipole_D": 0.95, "symmetry_number": 1}, "WHBr(CO)5": {"spin": "singlet", "reacting_bonds": ["W–Br 2.60 Å, order 0.79", "W–H 1.72 Å, order 0.68"], "charges_e": ["W +0.07"], "dipole_D": 2.55, "symmetry_number": 1}}, "the_parted_bond_in_the_product": "Br–H 4.12 Å, order 0.03", "reaction_enthalpy_at_298_K_kJ_mol": {"ωB97M-V": -140.5, "PW6B95-D3(BJ)": -112.8, "PBE0-D3(BJ)": -113.4, "r²SCAN-D4": -104.0, "CCSD(T)": -131.9, "range": "36.5 kJ/mol, 30% of their mean size", "signs": "agree"}, "of_which_zero_point_kJ_mol": 6.1, "reaction_entropy_at_298_K_J_mol_K": -137.1, "ωB97M-V_reaction_free_energy_at_1_bar_kJ_mol": {"100 °C": -89.0, "200 °C": -74.8, "300 °C": -60.6, "400 °C": -46.6}, "paths": [{"whole_spin": "singlet", "tries": 64, "path": "The lowest found. A lower one may exist.", "stages": [{"saddle_between": "an intermediate with both the old and the new bonds and the product, by descents in DFT", "imaginary_mode_cm-1": "336i", "enthalpy_over_the_free_reactants_at_298_K_kJ_mol": {"ωB97M-V": -57.7, "PW6B95-D3(BJ)": -53.8, "PBE0-D3(BJ)": -58.8, "r²SCAN-D4": -58.0, "CCSD(T)": -63.7, "range": "9.9 kJ/mol, 17% of their mean size", "signs": "agree"}, "of_which_zero_point_kJ_mol": -1.8, "entropy_at_298_K_J_mol_K": -136.3, "parting": ["Br–H 1.67 Å, order 0.49"], "forming": ["W–Br 2.72 Å, order 0.51", "W–H 1.86 Å, order 0.37"], "charge_on_the_first_reactants_atoms_e": 0.02, "structure_Å": "W 0.00 0.00 0.00; C -0.57 1.87 -0.67; O -0.88 2.90 -1.04; C -1.97 -0.71 -0.25; O -3.03 -1.10 -0.40; C 0.44 -0.61 -1.86; O 0.70 -0.95 -2.92; C 1.93 0.62 0.03; O 3.03 0.95 0.01; C 0.57 -1.82 0.80; O 0.90 -2.81 1.25; Br -0.77 0.76 2.50; H 0.61 0.81 1.56"}], "lowest_complexes_found": [{"what": "the reactants' complex", "enthalpy_over_the_free_reactants_at_298_K_kJ_mol": {"ωB97M-V": -68.1, "PW6B95-D3(BJ)": -67.0, "PBE0-D3(BJ)": -69.9, "r²SCAN-D4": -65.4, "range": "4.5 kJ/mol, 7% of their mean size", "signs": "agree"}, "entropy_at_298_K_J_mol_K": -116.0, "parting": ["Br–H 1.43 Å, order 0.95"], "forming": ["W–Br 2.72 Å, order 0.38", "W–H 3.37 Å, order 0.00"], "charge_on_the_first_reactants_atoms_e": -0.24}]}], "rates": {"°C": [100, 200, 300, 400], "log10_rate_constant_cm3_per_molecule_and_s": {"ωB97M-V": [-9.6, -9.5, -9.5, -9.5], "PW6B95-D3(BJ)": [-9.6, -9.5, -9.5, -9.6], "PBE0-D3(BJ)": [-9.6, -9.5, -9.5, -9.5], "r²SCAN-D4": [-9.6, -9.5, -9.5, -9.5], "CCSD(T)": [-9.6, -9.5, -9.5, -9.5], "range": [0.0, 0.0, 0.0, 0.1]}, "ωB97M-V_log10_chance_per_collision": [0.0, 0.0, 0.0, -0.1], "ωB97M-V_limited_at_300_°C_by": "the reactants' meeting, so this is only a ceiling, and the need to line up can make the real rate far lower", "ωB97M-V_tunnelling_factor_at_the_highest_saddle": [1.0, 1.0, 1.0, 1.0]}, "doubts": ["A single product has to lose its energy in collisions, so at a reactor's low pressure the rate can be far lower, or the product may fall apart in another way.", "Some of these results are doubtful; see the notes after them."], "notes_on_the_results": {"doubts": ["In DFT the singlet path stops at an intermediate, and the rest of the way wasn't followed, so a higher saddle may have been missed.", "Its highest saddle lies below the free reactants in electronic energy, where transition-state theory overstates the rate.", "The product's values are for its lowest isomer, whose new ligands are 144° apart. The path may end in a higher isomer that has them side by side, and no way between the two was sought."]}, "run_times": ["search over shapes, conformers and spins, with the learned potential OrbMol-v2, 3 runs (2 to 13 atoms): 14 to 64 s each on 4 vCPUs (AMD EPYC).", "ωB97X-D3(BJ) relaxations and vibrations, and single points in four functionals, in PySCF (11 atoms): 1,196 s on 8 vCPUs (AMD EPYC).", "ωB97X-D3(BJ) relaxations and vibrations, and single points in four functionals, in PySCF (2 atoms): 10 s on 4 vCPUs (AMD EPYC).", "ωB97X-D3(BJ) relaxations and vibrations, and single points in four functionals, in PySCF (13 atoms): 2,119 s on 16 vCPUs (AMD EPYC).", "search for a reaction's path, with the learned potential OrbMol-v2 (13 atoms): 254 s on 16 vCPUs (AMD EPYC).", "ωB97X-D3(BJ) single points along a path, and a saddle search from its top, in PySCF (13 atoms): 6,449 s on 16 vCPUs (AMD EPYC).", "ωB97X-D3(BJ) saddle search and vibrations, and single points in four functionals, in PySCF (13 atoms): 3,859 s on 16 vCPUs (AMD EPYC).", "ωB97X-D3(BJ) relaxation of a complex, its vibrations, and single points in four functionals, in PySCF, 2 runs (13 atoms): 2,232 to 2,901 s each on 16 vCPUs (AMD EPYC).", "CCSD(T) in a triple-zeta basis, and MP2 in that and a quadruple-zeta one, in PySCF, 4 runs (11 to 13 atoms): 2,952 to 12,202 s each on 32 vCPUs (AMD EPYC).", "CCSD(T) in a triple-zeta basis, and MP2 in that and a quadruple-zeta one, in PySCF (2 atoms): 6 s on 4 vCPUs (AMD EPYC)."]}